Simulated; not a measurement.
{"material": "R-3m PtCoO₂(01-12) on P4mm BaTiO₃(110)", "family": "metals on semiconductors and insulators", "design": {"substrate": "BaTiO3", "film": "PtCoO2", "fit": 1}, "method": "One abrupt interface between two stoichiometric slabs in vacuum, at 0 K, with the film strained to the substrate. Indices are on the axes of each space group's standard setting. Each crystal was relaxed beforehand in r²SCAN+rVV10 in VASP. The learned potential PET-MAD ranked its faces and endings, and with D3 chose the arrangement, and but for magnetic metals and some other magnets set the film's thinning and inner displacements and each slab's far face, which DFT holds as they are. r²SCAN+rVV10 in our DFT code (PAW, 480 eV, dipole correction) relaxed up to 6 Å on each side of the interface, and the same atoms of each slab alone, for up to three pairs of endings. The values are those of the pair with the highest work of separation less the cost of its two cuts, which is the potential's less what the bare slabs gain in DFT. Band edges are those of the unstrained bulk crystals in HSE06, plus any spin–orbit shift from r²SCAN in VASP, lined up by the atoms' potentials in each slab's middle, and followed to the interface along any field there.", "check_against_measurements": {"summary": "The barriers were compared with published measurements on 249 pairs, whatever face was measured and with a pair's two barriers related by its measured gap, and were 0.45 eV off for electrons and 0.53 for holes (root mean square), with the largest misses on wide gaps. Their differences between two substrates under one metal beat predicting none, though for electrons only narrowly without the gaps of over 5 eV, but those between two metals on one substrate didn't: they were 0.44 eV off against 0.38, though 70% of those measured at 0.2 eV or more had the right sign. The works were compared with those of 62 pairs, mostly from liquid drops on ceramics or glass and then raised by 28% (the median by which the solid metals' calculated surface energies exceed their liquids' measured surface tensions), and were 0.76 J/m² too high on average, most of all on nitrides, SiC and diamond, and their differences were worse than predicting none (1.04 against 0.54 J/m²). The dipole is unchecked. Where two metals' barriers were calculated to differ by 0.65 eV or more, the measured difference was typically a third of that, so a ranking of metals is the calculation's, and may not hold in real contacts. The 25 electron barriers that were calculated at 0.6 eV or less, with 1.5 eV or more for holes, were 0.5 eV too low on average. About a fifth of the library was added after this comparison: most of its magnets, ordered alloys and semimetals, every crystal of over 24 atoms, and those with Pr, Nd or a noble gas. Eleven electron barriers with those metals, seven of them Cr's, were then 0.77 eV off, or 0.43 without Cr on BN, which was 2.2 eV too low. Three more were stopped unfinished.", "properties": {"electron barrier": {"bar": "missed, with an error in a change of substrate of 0.63 eV, against a bar of 0.40 and 1.31 for predicting no change", "least_change_taken_as_resolved": "0.65 eV"}, "hole barrier": {"bar": "missed, with an error in a change of substrate of 0.80 eV, against a bar of 0.40 and 1.71 for predicting no change", "least_change_taken_as_resolved": "0.8 eV"}}, "failed": {"a barrier's change between two metals on one substrate": "an error of 0.44 eV, against a bar of 0.40 and 0.38 for predicting no change", "work of separation": "an error in a change of 1.04 J/m², against a bar of 0.45 and 0.54 for predicting no change"}}, "warnings": ["Nothing tests how far the two crystals would react in time, or whether this interface could be grown. Other faces, endings or oxygen contents can give very different values."], "caution": "Some of these results are doubtful; see the notes after them.", "substrate": {"formula": "BaTiO3", "space_group": "P4mm", "lattice_lengths_A": [3.976, 3.976, 4.038], "face": "(110)", "cells_in_the_ending": 1, "outer_planes_before_relaxing": "O, BaTiO at 1.4 Å, O₂ at 2.8 Å (the cut goes through a plane of O₂, and leaves it partly filled, with O)", "on_the_relaxed_bare_face": "each element's outermost atom lies at a depth of 0.0 Å for O, 1.0 Å for Ba and 1.2 Å for Ti", "hse06_gap_eV": 3.28, "r2scan_rvv10_gap_without_spin_orbit_coupling_eV": 2.21, "spin_orbit_coupling_included": true, "bare_ionisation_energy_eV": 6.91, "bare_electron_affinity_eV": 3.62}, "film": {"formula": "PtCoO2", "space_group": "R-3m", "lattice_lengths_A": [2.815, 2.815, 17.819], "face": "(01-12)", "cells_in_the_ending": 1, "outer_planes_before_relaxing": "O, PtCo at 0.5 Å, O at 1.1 Å, O at 2.4 Å", "on_the_relaxed_bare_face": "each element's outermost atom lies at a depth of 0.0 Å for O, 0.5 Å for Co and 0.6 Å for Pt", "note": "The lattice lengths are the unstrained crystal's, and the bare levels the strained film's.", "bare_work_function_eV": 5.14}, "fit": "4 cells of PtCoO₂(01-12) on 3 of BaTiO₃(110), with [2-1-10] along [1-10], in 68.1 Å² and 185 atoms; the film is strained by −0.1% and −1.7% in the plane and +0.9% along its normal", "values": {"electron_barrier_eV": 0.2, "hole_barrier_eV": 3.09, "work_of_separation_J_per_m2": 0.91, "shortest_distance_across_A": 1.87, "interface_dipole_eV": 1.32}, "standard_errors": {"electron_barrier_eV": 0.2, "hole_barrier_eV": 0.2, "interface_dipole_eV": 0.2}, "definitions": {"electron_barrier_eV": "The substrate's conduction edge less the Fermi level.", "hole_barrier_eV": "The Fermi level less the substrate's valence edge.", "work_of_separation_J_per_m2": "The energy to part the interface into two relaxed slabs, with the film still strained.", "shortest_distance_across_A": "The shortest distance between an atom of the substrate and one of the film.", "interface_dipole_eV": "How far joining raises the film's levels against the substrate's, from where a common vacuum level puts them.", "standard_errors": "Rough allowances for tied endings, a field in a slab, charge in r²SCAN's bands or a semimetal's gap on the k-mesh. They aren't statistical, and leave out the method's own error."}, "search": ["the learned potential PET-MAD, with D3's dispersion, relaxed 32 placings, and has a work of separation of 1.02 J/m² for this one", "BaTiO₃ ends, before relaxing and in one cell of its face, in O, BaTiO at 1.4 Å, O₂ at 2.8 Å (the cut goes through a plane of O₂, and leaves it partly filled, with O)", "PtCoO₂ ends, before relaxing and in one cell of its face, in O, PtCo at 0.5 Å, O at 1.1 Å, O at 2.4 Å"], "other_endings": [], "bonding": "shortest distance across 1.87 Å (Co–O, the film's atom first); contacts within 1.17 times their covalent radii and 0.7 Å of both atoms' shortest: Co–O 2.9 per nm² at 1.87–1.97 Å, O–Ba 2.9 per nm² at 2.63–2.84 Å, Pt–Ba 1.5 per nm² at 3.17 Å, Co–Ba 1.5 per nm² at 3.77 Å", "structure": {"cell_A": [[0.0, 5.623, 0.0], [-12.114, 0.0, 0.0], [0.0, 0.0, 44.8]], "symbols": "O Ba Ti O O O Ba Ti O O O Ba Ti O O O Ba Ti O O O Ba Ti O O O Ba Ti O O O Ba Ti O O O Ba Ti O O O Ba Ti O O O Ba Ti O O O Ba Ti O O O Ba Ti O O O Ba Ti O O O Ba Ti O O O Ba Ti O O O Ba Ti O O O Ba Ti O O O Ba Ti O O O Ba Ti O O O Ba Ti O O O Ba Ti O O O Co Pt O O Co Pt O O Co Pt O O Co Pt O O Co Pt O O Co Pt O O Co Pt O O Co Pt O O Co Pt O O Co Pt O O Co Pt O O Co Pt O O Co Pt O O Co Pt O O Co Pt O O Co Pt O O Co Pt O O Co Pt O O Co Pt O O Co Pt O", "substrate_atoms": 105, "positions_from_the_learned_potential_A": [[-6.1, 1.4, 6.81], [-8.08, 5.62, 7.84], [-6.02, 2.59, 8.08], [-4.11, 2.93, 8.0], [-6.12, 4.35, 9.32], [-6.09, 1.46, 9.48], [-8.06, 2.79, 10.83], [-5.97, 5.54, 10.79], [-4.13, 5.61, 10.79], [-6.1, 1.41, 12.22], [-6.1, 4.22, 12.22], [-8.06, 0.0, 13.62], [-5.99, 2.81, 13.62], [-4.12, 2.81, 13.62], [-6.1, 4.22, 15.03], [-6.1, 1.41, 15.03], [-8.06, 2.81, 16.43], [-5.99, 0.0, 16.43], [-4.12, 0.0, 16.43], [-6.1, 1.41, 17.84], [-6.1, 4.22, 17.84], [-8.06, 0.0, 19.25], [-5.99, 2.81, 19.25], [-4.12, 2.81, 19.25], [-6.11, 4.24, 20.71], [-6.12, 1.44, 20.65], [-8.06, 2.83, 22.07], [-5.99, 5.6, 22.07], [-4.15, 0.02, 22.07], [-6.07, 1.51, 23.42], [-6.2, 4.42, 23.58], [-8.0, 0.02, 25.14], [-5.93, 2.74, 24.75], [-4.1, 3.15, 24.64], [-5.56, 1.62, 26.07], [-2.06, 1.4, 6.81], [-4.04, 5.62, 7.84], [-1.98, 2.59, 8.08], [-0.07, 2.93, 8.0], [-2.08, 4.35, 9.32], [-2.05, 1.46, 9.48], [-4.02, 2.79, 10.83], [-1.93, 5.54, 10.79], [-0.09, 5.61, 10.79], [-2.06, 1.41, 12.22], [-2.06, 4.22, 12.22], [-4.03, 0.0, 13.62], [-1.95, 2.81, 13.62], [-0.08, 2.81, 13.62], [-2.06, 4.22, 15.03], [-2.06, 1.41, 15.03], [-4.03, 2.81, 16.43], [-1.95, 0.0, 16.43], [-0.08, 0.0, 16.43], [-2.06, 1.41, 17.84], [-2.06, 4.22, 17.84], [-4.03, 0.0, 19.25], [-1.95, 2.81, 19.25], [-0.08, 2.81, 19.25], [-2.05, 4.25, 20.67], [-2.07, 1.44, 20.65], [-4.02, 2.83, 21.99], [-1.93, 5.59, 22.03], [-0.08, 0.04, 22.07], [-2.1, 1.45, 23.45], [-2.05, 4.37, 23.48], [-3.97, 0.07, 24.9], [-2.01, 2.76, 24.73], [-0.18, 2.95, 24.72], [-2.41, 1.8, 26.23], [-10.14, 1.4, 6.81], [-0.0, 5.62, 7.84], [-10.05, 2.59, 8.08], [-8.15, 2.93, 8.0], [-10.16, 4.35, 9.32], [-10.13, 1.46, 9.48], [-12.1, 2.79, 10.83], [-10.01, 5.54, 10.79], [-8.17, 5.61, 10.79], [-10.14, 1.41, 12.22], [-10.14, 4.22, 12.22], [-12.1, 0.0, 13.62], [-10.03, 2.81, 13.62], [-8.16, 2.81, 13.62], [-10.14, 4.22, 15.03], [-10.14, 1.41, 15.03], [-12.1, 2.81, 16.43], [-10.03, 0.0, 16.43], [-8.16, 0.0, 16.43], [-10.14, 1.41, 17.84], [-10.14, 4.22, 17.84], [-12.1, 0.0, 19.25], [-10.03, 2.81, 19.25], [-8.16, 2.81, 19.25], [-10.13, 4.23, 20.72], [-10.13, 1.42, 20.68], [-12.1, 2.83, 22.04], [-10.01, 5.6, 22.07], [-8.18, 0.04, 22.1], [-10.15, 1.43, 23.51], [-10.13, 4.33, 23.65], [-0.06, 0.07, 24.94], [-10.04, 2.71, 24.8], [-8.15, 2.82, 24.91], [-10.51, 1.8, 26.28], [-1.97, 0.37, 37.99], [-3.02, 4.59, 37.44], [-0.11, 0.38, 37.4], [-4.22, 0.37, 36.94], [-2.58, 4.59, 35.64], [-3.71, 0.38, 35.11], [-0.67, 4.59, 35.07], [-4.82, 4.59, 34.55], [-3.17, 0.38, 33.29], [-4.3, 4.59, 32.75], [-1.27, 0.38, 32.74], [-5.41, 0.38, 32.19], [-3.77, 4.59, 30.92], [-4.88, 0.38, 30.36], [-1.88, 4.59, 30.35], [-12.07, 4.6, 29.88], [-4.38, 0.36, 28.5], [-11.57, 4.59, 28.1], [-2.4, 0.35, 28.05], [-0.5, 0.33, 27.49], [-8.02, 0.37, 37.99], [-9.08, 4.59, 37.44], [-6.16, 0.38, 37.4], [-10.28, 0.37, 36.94], [-8.64, 4.59, 35.64], [-9.76, 0.38, 35.11], [-6.73, 4.59, 35.07], [-10.88, 4.59, 34.55], [-9.23, 0.38, 33.29], [-10.35, 4.59, 32.75], [-7.32, 0.38, 32.74], [-11.48, 0.38, 32.21], [-9.83, 4.6, 30.95], [-10.95, 0.39, 30.4], [-7.91, 4.58, 30.46], [-6.0, 4.58, 29.88], [-10.43, 0.39, 28.61], [-5.57, 4.55, 28.08], [-8.53, 0.35, 28.21], [-6.7, 0.28, 27.6], [-1.97, 3.18, 37.99], [-3.02, 1.78, 37.44], [-0.11, 3.19, 37.4], [-4.22, 3.19, 36.94], [-2.58, 1.78, 35.64], [-3.71, 3.19, 35.11], [-0.67, 1.78, 35.07], [-4.82, 1.78, 34.55], [-3.17, 3.19, 33.29], [-4.3, 1.78, 32.75], [-1.27, 3.19, 32.74], [-5.41, 3.19, 32.19], [-3.76, 1.77, 30.93], [-4.88, 3.17, 30.35], [-1.85, 1.78, 30.42], [-12.07, 1.79, 29.81], [-4.37, 3.14, 28.49], [-11.51, 1.8, 27.96], [-2.39, 3.21, 28.04], [-0.5, 3.26, 27.48], [-8.02, 3.18, 37.99], [-9.08, 1.78, 37.44], [-6.16, 3.19, 37.4], [-10.28, 3.19, 36.94], [-8.64, 1.78, 35.64], [-9.76, 3.19, 35.11], [-6.73, 1.78, 35.07], [-10.88, 1.78, 34.55], [-9.23, 3.19, 33.29], [-10.35, 1.78, 32.75], [-7.32, 3.19, 32.74], [-11.48, 3.19, 32.21], [-9.82, 1.79, 30.95], [-10.95, 3.18, 30.39], [-7.9, 1.79, 30.43], [-6.0, 1.78, 29.8], [-10.41, 3.19, 28.6], [-5.61, 1.75, 27.93], [-8.51, 3.22, 28.11], [-6.67, 3.24, 27.47]], "relaxed_positions_A": [[-6.1, 1.4, 6.81], [-8.08, 5.62, 7.84], [-6.02, 2.59, 8.08], [-4.11, 2.93, 8.0], [-6.12, 4.35, 9.32], [-6.09, 1.46, 9.48], [-8.06, 2.79, 10.83], [-5.97, 5.54, 10.79], [-4.13, 5.61, 10.79], [-6.1, 1.41, 12.22], [-6.1, 4.22, 12.22], [-8.06, 0.0, 13.62], [-5.99, 2.81, 13.62], [-4.12, 2.81, 13.62], [-6.1, 4.22, 15.03], [-6.1, 1.41, 15.03], [-8.06, 2.81, 16.43], [-5.99, 0.0, 16.43], [-4.12, 0.0, 16.43], [-6.1, 1.41, 17.84], [-6.1, 4.22, 17.84], [-8.06, 0.0, 19.25], [-5.99, 2.81, 19.25], [-4.12, 2.81, 19.25], [-6.12, 4.24, 20.69], [-6.12, 1.44, 20.65], [-8.08, 2.82, 22.08], [-6.0, 5.59, 22.06], [-4.17, 0.02, 22.05], [-6.08, 1.5, 23.44], [-6.19, 4.4, 23.59], [-8.03, 0.04, 25.11], [-5.93, 2.73, 24.76], [-4.07, 3.1, 24.61], [-5.52, 1.66, 26.11], [-2.06, 1.4, 6.81], [-4.04, 5.62, 7.84], [-1.98, 2.59, 8.08], [-0.07, 2.93, 8.0], [-2.08, 4.35, 9.32], [-2.05, 1.46, 9.48], [-4.02, 2.79, 10.83], [-1.93, 5.54, 10.79], [-0.09, 5.61, 10.79], [-2.06, 1.41, 12.22], [-2.06, 4.22, 12.22], [-4.03, 0.0, 13.62], [-1.95, 2.81, 13.62], [-0.08, 2.81, 13.62], [-2.06, 4.22, 15.03], [-2.06, 1.41, 15.03], [-4.03, 2.81, 16.43], [-1.95, 0.0, 16.43], [-0.08, 0.0, 16.43], [-2.06, 1.41, 17.84], [-2.06, 4.22, 17.84], [-4.03, 0.0, 19.25], [-1.95, 2.81, 19.25], [-0.08, 2.81, 19.25], [-2.06, 4.25, 20.65], [-2.07, 1.44, 20.6], [-4.02, 2.83, 21.99], [-1.91, 5.6, 22.04], [-0.06, 0.04, 22.04], [-2.08, 1.49, 23.32], [-2.05, 4.41, 23.46], [-3.98, 0.04, 24.9], [-2.01, 2.72, 24.71], [-0.15, 2.97, 24.68], [-2.26, 1.56, 26.0], [-10.14, 1.4, 6.81], [-0.0, 5.62, 7.84], [-10.05, 2.59, 8.08], [-8.15, 2.93, 8.0], [-10.16, 4.35, 9.32], [-10.13, 1.46, 9.48], [-12.1, 2.79, 10.83], [-10.01, 5.54, 10.79], [-8.17, 5.61, 10.79], [-10.14, 1.41, 12.22], [-10.14, 4.22, 12.22], [-12.1, 0.0, 13.62], [-10.03, 2.81, 13.62], [-8.16, 2.81, 13.62], [-10.14, 4.22, 15.03], [-10.14, 1.41, 15.03], [-12.1, 2.81, 16.43], [-10.03, 0.0, 16.43], [-8.16, 0.0, 16.43], [-10.14, 1.41, 17.84], [-10.14, 4.22, 17.84], [-12.1, 0.0, 19.25], [-10.03, 2.81, 19.25], [-8.16, 2.81, 19.25], [-10.12, 4.24, 20.7], [-10.13, 1.44, 20.66], [-12.1, 2.83, 22.03], [-10.02, 5.59, 22.09], [-8.18, 0.05, 22.09], [-10.16, 1.42, 23.51], [-10.12, 4.34, 23.61], [-0.08, 0.07, 24.97], [-10.09, 2.7, 24.81], [-8.18, 2.82, 24.91], [-10.54, 1.79, 26.3], [-1.94, 0.37, 38.05], [-2.99, 4.59, 37.51], [-0.08, 0.38, 37.46], [-4.19, 0.38, 37.01], [-2.55, 4.59, 35.71], [-3.67, 0.38, 35.18], [-0.64, 4.59, 35.13], [-4.79, 4.59, 34.61], [-3.14, 0.38, 33.35], [-4.26, 4.59, 32.81], [-1.24, 0.38, 32.81], [-5.39, 0.38, 32.25], [-3.75, 4.59, 30.98], [-4.87, 0.38, 30.41], [-1.85, 4.6, 30.44], [-12.06, 4.6, 29.94], [-4.38, 0.37, 28.56], [-11.59, 4.58, 28.15], [-2.41, 0.35, 28.13], [-0.52, 0.32, 27.56], [-7.99, 0.37, 38.05], [-9.04, 4.59, 37.51], [-6.13, 0.38, 37.46], [-10.24, 0.38, 37.01], [-8.61, 4.59, 35.71], [-9.73, 0.38, 35.18], [-6.7, 4.59, 35.13], [-10.84, 4.59, 34.61], [-9.2, 0.38, 33.35], [-10.32, 4.59, 32.81], [-7.29, 0.38, 32.81], [-11.45, 0.38, 32.27], [-9.8, 4.59, 31.01], [-10.94, 0.39, 30.45], [-7.89, 4.58, 30.49], [-5.99, 4.59, 29.93], [-10.45, 0.38, 28.66], [-5.58, 4.57, 28.13], [-8.54, 0.35, 28.23], [-6.7, 0.28, 27.61], [-1.94, 3.19, 38.05], [-2.99, 1.78, 37.51], [-0.08, 3.19, 37.46], [-4.19, 3.19, 37.01], [-2.55, 1.78, 35.71], [-3.67, 3.19, 35.18], [-0.64, 1.78, 35.13], [-4.79, 1.78, 34.61], [-3.14, 3.19, 33.35], [-4.26, 1.78, 32.81], [-1.24, 3.19, 32.81], [-5.39, 3.19, 32.25], [-3.75, 1.78, 30.98], [-4.86, 3.17, 30.41], [-1.84, 1.79, 30.45], [-12.07, 1.79, 29.87], [-4.38, 3.16, 28.55], [-11.53, 1.79, 28.0], [-2.41, 3.21, 28.1], [-0.52, 3.24, 27.53], [-7.99, 3.19, 38.05], [-9.04, 1.78, 37.51], [-6.13, 3.19, 37.46], [-10.24, 3.19, 37.01], [-8.61, 1.78, 35.71], [-9.73, 3.19, 35.18], [-6.7, 1.78, 35.13], [-10.84, 1.78, 34.61], [-9.2, 3.19, 33.35], [-10.32, 1.78, 32.81], [-7.29, 3.19, 32.81], [-11.45, 3.19, 32.27], [-9.8, 1.78, 31.0], [-10.94, 3.18, 30.45], [-7.89, 1.79, 30.47], [-5.99, 1.78, 29.86], [-10.43, 3.18, 28.65], [-5.61, 1.76, 27.97], [-8.52, 3.21, 28.14], [-6.67, 3.25, 27.52]], "largest_force_eV_per_A": 0.065}, "notes_on_the_results": {"known_limit": "Against measurements of liquid metals on crystals with a gap, this method's works of separation did worse than predicting no change. They are those of ideal, clean faces, and can be many times the measured ones, above all on diamond, SiC and nitrides. ", "warnings": ["BaTiO₃'s bare levels, and so the dipole, are those of its partly filled plane, and may be far from a real surface's. So may the line-up, where the crystals hardly bond.", "The Fermi level has reached r²SCAN's own conduction band, whose carriers hold it back, so the barriers are less sure. The edges are read just behind the relaxed atoms."]}, "run_times": ["structure search with the learned potential PET-MAD and D3 (185 atoms): 378 s on 16 vCPUs (AMD EPYC).", "r²SCAN+rVV10 potentials and edges of a bulk crystal in our DFT code (5 atoms): 7 s on 16 vCPUs (Intel Xeon).", "HSE06 band edges of a bulk crystal in our DFT code (5 atoms): 14 s on 16 vCPUs (Intel Xeon).", "r²SCAN+rVV10 relaxation of a slab in our DFT code, 3 runs (80 to 185 atoms): 145 to 1,018 s each on 16 vCPUs (Intel Xeon).", "r²SCAN+rVV10 single point of a slab in our DFT code (185 atoms): 292 s on 60 vCPUs (AMD EPYC).", "r²SCAN+rVV10 single point of a slab in our DFT code, 2 runs (80 to 105 atoms): 213 to 693 s each on 16 vCPUs (Intel Xeon)."]}